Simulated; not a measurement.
{"material": "P6₃/mmc Ti₂AlN(10-10) on I4₁/amd YPO₄(100)", "family": "metals on semiconductors and insulators", "design": {"substrate": "YPO4", "film": "Ti2AlN", "fit": 1}, "method": "One abrupt interface between two stoichiometric slabs in vacuum, at 0 K, with the film strained to the substrate. Indices are on the axes of each space group's standard setting. Each crystal was relaxed beforehand in r²SCAN+rVV10 in VASP. The learned potential PET-MAD ranked its faces and endings, and with D3 chose the arrangement, and but for magnetic metals and some other magnets set the film's thinning and inner displacements and each slab's far face, which DFT holds as they are. r²SCAN+rVV10 in our DFT code (PAW, 480 eV, dipole correction) relaxed up to 6 Å on each side of the interface, and the same atoms of each slab alone, for up to three pairs of endings. The values are those of the pair with the highest work of separation less the cost of its two cuts, which is the potential's less what the bare slabs gain in DFT. Band edges are those of the unstrained bulk crystals in HSE06, plus any spin–orbit shift from r²SCAN in VASP, lined up by the atoms' potentials in each slab's middle, and followed to the interface along any field there.", "check_against_measurements": {"summary": "The barriers were compared with published measurements on 249 pairs, whatever face was measured and with a pair's two barriers related by its measured gap, and were 0.45 eV off for electrons and 0.53 for holes (root mean square), with the largest misses on wide gaps. Their differences between two substrates under one metal beat predicting none, though for electrons only narrowly without the gaps of over 5 eV, but those between two metals on one substrate didn't: they were 0.44 eV off against 0.38, though 70% of those measured at 0.2 eV or more had the right sign. The works were compared with those of 62 pairs, mostly from liquid drops on ceramics or glass and then raised by 28% (the median by which the solid metals' calculated surface energies exceed their liquids' measured surface tensions), and were 0.76 J/m² too high on average, most of all on nitrides, SiC and diamond, and their differences were worse than predicting none (1.04 against 0.54 J/m²). The dipole is unchecked. Where two metals' barriers were calculated to differ by 0.65 eV or more, the measured difference was typically a third of that, so a ranking of metals is the calculation's, and may not hold in real contacts. The 25 electron barriers that were calculated at 0.6 eV or less, with 1.5 eV or more for holes, were 0.5 eV too low on average. About a fifth of the library was added after this comparison: most of its magnets, ordered alloys and semimetals, every crystal of over 24 atoms, and those with Pr, Nd or a noble gas. Eleven electron barriers with those metals, seven of them Cr's, were then 0.77 eV off, or 0.43 without Cr on BN, which was 2.2 eV too low. Three more were stopped unfinished.", "properties": {"electron barrier": {"bar": "missed, with an error in a change of substrate of 0.63 eV, against a bar of 0.40 and 1.31 for predicting no change", "least_change_taken_as_resolved": "0.65 eV"}, "hole barrier": {"bar": "missed, with an error in a change of substrate of 0.80 eV, against a bar of 0.40 and 1.71 for predicting no change", "least_change_taken_as_resolved": "0.8 eV"}}, "failed": {"a barrier's change between two metals on one substrate": "an error of 0.44 eV, against a bar of 0.40 and 0.38 for predicting no change", "work of separation": "an error in a change of 1.04 J/m², against a bar of 0.45 and 0.54 for predicting no change"}}, "known_limit": "Against measurements of liquid metals on crystals with a gap, this method's works of separation did worse than predicting no change. They are those of ideal, clean faces, and can be many times the measured ones, above all on diamond, SiC and nitrides.", "warnings": ["Nothing tests how far the two crystals would react in time, or whether this interface could be grown. Other faces, endings or oxygen contents can give very different values."], "substrate": {"formula": "YPO4", "space_group": "I4_1/amd", "lattice_lengths_A": [6.861, 6.861, 6.022], "face": "(100)", "cells_in_the_ending": 1, "outer_planes_before_relaxing": "O₂, Y₂P₂O₄ at 1.2 Å, O₂ at 2.4 Å", "on_the_relaxed_bare_face": "each element's outermost atom lies at a depth of 0.0 Å for O, 1.1 Å for P and 1.2 Å for Y", "hse06_gap_eV": 7.87, "r2scan_rvv10_gap_without_spin_orbit_coupling_eV": 6.61, "spin_orbit_coupling_included": true, "bare_ionisation_energy_eV": 8.81, "bare_electron_affinity_eV": 0.94}, "film": {"formula": "Ti2AlN", "space_group": "P6_3/mmc", "lattice_lengths_A": [2.975, 2.975, 13.605], "face": "(10-10)", "cells_in_the_ending": 1, "outer_planes_before_relaxing": "Al, Ti₂ at 0.9 Å, N₂ at 1.7 Å, Ti₂Al at 2.6 Å", "on_the_relaxed_bare_face": "each element's outermost atom lies at a depth of 0.0 Å for Al, 0.8 Å for Ti and 1.4 Å for N", "note": "The lattice lengths are the unstrained crystal's, and the bare levels the strained film's.", "bare_work_function_eV": 4.04}, "fit": "2 cells of Ti₂AlN(10-10) on 2 of YPO₄(100), with [1-210] along [001], in 82.6 Å² and 224 atoms; the film is strained by +1.2% and +0.9% in the plane and −0.1% along its normal", "values": {"electron_barrier_eV": 2.79, "hole_barrier_eV": 5.08, "work_of_separation_J_per_m2": 0.64, "shortest_distance_across_A": 2.04, "interface_dipole_eV": 0.31}, "standard_errors": {}, "definitions": {"electron_barrier_eV": "The substrate's conduction edge less the Fermi level.", "hole_barrier_eV": "The Fermi level less the substrate's valence edge.", "work_of_separation_J_per_m2": "The energy to part the interface into two relaxed slabs, with the film still strained.", "shortest_distance_across_A": "The shortest distance between an atom of the substrate and one of the film.", "interface_dipole_eV": "How far joining raises the film's levels against the substrate's, from where a common vacuum level puts them."}, "search": ["the learned potential PET-MAD, with D3's dispersion, relaxed 32 placings, and has a work of separation of 0.91 J/m² for this one", "YPO₄ ends, before relaxing and in one cell of its face, in O₂, Y₂P₂O₄ at 1.2 Å, O₂ at 2.4 Å", "Ti₂AlN ends, before relaxing and in one cell of its face, in Al, Ti₂ at 0.9 Å, N₂ at 1.7 Å, Ti₂Al at 2.6 Å"], "other_endings": [], "bonding": "shortest distance across 2.04 Å (Ti–O, the film's atom first); contacts within 1.17 times their covalent radii and 0.7 Å of both atoms' shortest: Ti–O 2.4 per nm² at 2.04–2.18 Å, Al–Y 3.6 per nm² at 3.38–3.50 Å, Ti–Y 2.4 per nm² at 3.56–3.57 Å", "structure": {"cell_A": [[6.022, 0.0, 0.0], [0.0, 13.722, 0.0], [0.0, 0.0, 48.0]], "symbols": "O O Y Y P P O O O O O O O O Y Y P P O O O O O O O O Y Y P P O O O O O O O O Y Y P P O O O O O O O O Y Y P P O O O O O O O O Y Y P P O O O O O O O O Y Y P P O O O O O O O O Y Y P P O O O O O O O O Y Y P P O O O O O O O O Y Y P P O O O O O O O O Y Y P P O O O O O O O O Y Y P P O O O O O O Al Ti Ti N N Ti Ti Al Ti Ti Al N N Ti Ti Al Ti Ti Al N N Ti Ti Al Ti Ti Al N N Ti Ti Al Ti Ti Al N N Ti Ti Al Al Ti Ti N N Ti Ti Al Ti Ti Al N N Ti Ti Al Ti Ti Al N N Ti Ti Al Ti Ti Al N N Ti Ti Al Ti Ti Al N N Ti Ti Al", "substrate_atoms": 144, "positions_from_the_learned_potential_A": [[5.03, 3.43, 7.03], [5.51, 13.72, 7.03], [1.41, 13.72, 8.27], [3.1, 3.43, 8.27], [0.02, 3.43, 8.15], [4.5, 13.72, 8.15], [1.02, 2.24, 8.14], [3.49, 1.19, 8.14], [1.02, 4.62, 8.14], [3.49, 5.67, 8.14], [5.39, 13.72, 9.44], [5.15, 3.43, 9.44], [2.03, 13.72, 10.46], [2.48, 3.43, 10.46], [4.53, 3.43, 11.65], [6.0, 0.0, 11.66], [3.0, 13.72, 11.66], [1.51, 3.43, 11.66], [3.96, 5.66, 11.66], [0.56, 4.64, 11.66], [3.96, 1.21, 11.66], [0.56, 2.23, 11.66], [2.46, 3.43, 12.87], [2.05, 0.0, 12.87], [5.07, 3.43, 13.89], [5.47, 0.0, 13.89], [1.51, 6.86, 15.1], [3.01, 3.43, 15.1], [0.0, 3.43, 15.1], [4.52, 0.0, 15.1], [0.96, 2.23, 15.1], [3.56, 1.2, 15.1], [0.96, 4.63, 15.1], [3.56, 5.66, 15.1], [5.47, 0.0, 16.3], [5.07, 3.43, 16.3], [2.05, 0.0, 17.32], [2.46, 3.43, 17.32], [4.52, 3.43, 18.53], [0.0, 0.0, 18.53], [3.01, 0.0, 18.53], [1.51, 3.43, 18.53], [3.97, 5.66, 18.53], [0.55, 4.63, 18.53], [3.97, 1.2, 18.53], [0.55, 2.23, 18.53], [2.46, 3.43, 19.73], [2.05, 0.0, 19.73], [5.07, 3.43, 20.75], [5.47, 0.0, 20.75], [1.49, 6.86, 21.89], [3.01, 3.43, 21.9], [6.02, 3.43, 21.96], [4.53, 13.71, 21.97], [0.95, 2.22, 21.98], [3.58, 1.2, 21.99], [0.96, 4.63, 21.96], [3.55, 5.66, 21.96], [5.5, 13.69, 23.18], [5.05, 3.45, 23.16], [2.14, 13.7, 24.24], [2.42, 3.39, 24.17], [4.44, 3.47, 25.35], [0.09, 13.72, 25.35], [3.03, 0.03, 25.52], [1.44, 3.42, 25.34], [3.95, 5.72, 25.35], [0.53, 4.66, 25.34], [4.05, 1.21, 25.5], [0.46, 2.25, 25.4], [2.4, 3.39, 26.55], [2.03, 0.09, 26.65], [5.03, 10.29, 7.03], [5.51, 6.86, 7.03], [1.41, 6.86, 8.27], [3.1, 10.29, 8.27], [0.02, 10.29, 8.15], [4.5, 6.86, 8.15], [1.02, 9.11, 8.14], [3.49, 8.05, 8.14], [1.02, 11.48, 8.14], [3.49, 12.54, 8.14], [5.39, 6.86, 9.44], [5.15, 10.29, 9.44], [2.03, 6.86, 10.46], [2.48, 10.29, 10.46], [4.53, 10.29, 11.65], [6.0, 6.86, 11.66], [3.0, 6.86, 11.66], [1.51, 10.29, 11.66], [3.96, 12.52, 11.66], [0.56, 11.5, 11.66], [3.96, 8.07, 11.66], [0.56, 9.09, 11.66], [2.46, 10.29, 12.87], [2.05, 6.86, 12.87], [5.07, 10.29, 13.89], [5.47, 6.86, 13.89], [1.51, 13.72, 15.1], [3.01, 10.29, 15.1], [0.0, 10.29, 15.1], [4.52, 6.86, 15.1], [0.96, 9.09, 15.1], [3.56, 8.06, 15.1], [0.96, 11.5, 15.1], [3.56, 12.52, 15.1], [5.47, 6.86, 16.3], [5.07, 10.29, 16.3], [2.05, 6.86, 17.32], [2.46, 10.29, 17.32], [4.52, 10.29, 18.53], [0.0, 6.86, 18.53], [3.01, 6.86, 18.53], [1.51, 10.29, 18.53], [3.97, 12.52, 18.53], [0.55, 11.5, 18.53], [3.97, 8.06, 18.53], [0.55, 9.09, 18.53], [2.46, 10.29, 19.73], [2.05, 6.86, 19.73], [5.07, 10.29, 20.75], [5.47, 6.86, 20.75], [1.53, 0.01, 21.93], [2.99, 10.29, 21.93], [6.01, 10.31, 21.96], [4.51, 6.86, 21.95], [0.94, 9.1, 22.01], [3.57, 8.07, 21.98], [0.96, 11.51, 21.96], [3.57, 12.51, 21.98], [5.49, 6.83, 23.15], [5.05, 10.35, 23.18], [2.03, 6.87, 24.11], [2.36, 10.36, 24.31], [4.46, 10.34, 25.34], [0.03, 6.89, 25.33], [3.06, 6.97, 25.23], [1.48, 10.26, 25.58], [4.03, 12.55, 25.59], [0.53, 11.48, 25.71], [4.05, 8.13, 25.1], [0.44, 9.11, 25.54], [2.51, 10.03, 26.71], [2.17, 7.17, 26.48], [1.06, 12.7, 40.97], [5.59, 1.24, 40.25], [5.58, 10.44, 40.25], [1.07, 9.25, 39.64], [1.07, 2.44, 39.65], [5.58, 3.54, 38.74], [5.58, 8.15, 38.74], [5.58, 12.71, 38.6], [4.07, 1.25, 37.84], [4.07, 10.44, 37.84], [4.08, 5.85, 37.88], [5.58, 9.26, 37.01], [5.58, 2.43, 37.01], [1.06, 3.59, 36.16], [1.06, 8.11, 36.16], [1.06, 12.71, 36.13], [5.58, 1.26, 35.31], [5.58, 10.43, 35.31], [5.58, 5.85, 35.32], [1.06, 9.28, 34.46], [1.06, 2.42, 34.46], [5.58, 3.59, 33.6], [5.58, 8.12, 33.58], [5.58, 12.71, 33.58], [4.08, 1.25, 32.76], [4.07, 10.44, 32.75], [4.06, 5.86, 32.87], [5.58, 9.29, 31.87], [5.59, 2.4, 31.9], [1.07, 3.61, 31.07], [1.07, 8.1, 31.0], [1.06, 12.71, 31.03], [5.59, 1.3, 30.17], [5.57, 10.43, 30.15], [5.53, 5.85, 30.55], [4.05, 9.35, 29.23], [4.1, 2.41, 29.31], [5.59, 3.61, 28.71], [5.56, 8.13, 28.69], [4.17, 5.86, 28.19], [4.08, 12.7, 40.97], [2.57, 1.24, 40.25], [2.57, 10.44, 40.25], [4.08, 9.25, 39.64], [4.08, 2.44, 39.65], [2.57, 3.54, 38.74], [2.57, 8.15, 38.74], [2.57, 12.71, 38.6], [1.06, 1.25, 37.84], [1.06, 10.44, 37.84], [1.07, 5.85, 37.88], [2.57, 9.26, 37.01], [2.57, 2.43, 37.01], [4.07, 3.59, 36.16], [4.08, 8.11, 36.16], [4.07, 12.71, 36.13], [2.57, 1.26, 35.31], [2.57, 10.43, 35.31], [2.57, 5.85, 35.32], [4.07, 9.28, 34.46], [4.07, 2.42, 34.46], [2.57, 3.59, 33.6], [2.57, 8.12, 33.58], [2.57, 12.7, 33.57], [1.07, 1.26, 32.75], [1.06, 10.43, 32.74], [1.08, 5.86, 32.86], [2.56, 9.3, 31.86], [2.57, 2.39, 31.89], [4.08, 3.58, 31.1], [4.06, 8.13, 31.02], [4.07, 12.72, 31.02], [2.58, 1.32, 30.13], [2.56, 10.41, 30.13], [2.64, 5.84, 30.49], [1.06, 9.34, 29.25], [1.08, 2.42, 29.29], [2.62, 3.57, 28.54], [2.55, 8.29, 28.31], [1.05, 5.9, 28.4]], "relaxed_positions_A": [[5.03, 3.43, 7.03], [5.51, 13.72, 7.03], [1.41, 13.72, 8.27], [3.1, 3.43, 8.27], [0.02, 3.43, 8.15], [4.5, 13.72, 8.15], [1.02, 2.24, 8.14], [3.49, 1.19, 8.14], [1.02, 4.62, 8.14], [3.49, 5.67, 8.14], [5.39, 13.72, 9.44], [5.15, 3.43, 9.44], [2.03, 13.72, 10.46], [2.48, 3.43, 10.46], [4.53, 3.43, 11.65], [6.0, 0.0, 11.66], [3.0, 13.72, 11.66], [1.51, 3.43, 11.66], [3.96, 5.66, 11.66], [0.56, 4.64, 11.66], [3.96, 1.21, 11.66], [0.56, 2.23, 11.66], [2.46, 3.43, 12.87], [2.05, 0.0, 12.87], [5.07, 3.43, 13.89], [5.47, 0.0, 13.89], [1.51, 6.86, 15.1], [3.01, 3.43, 15.1], [0.0, 3.43, 15.1], [4.52, 0.0, 15.1], [0.96, 2.23, 15.1], [3.56, 1.2, 15.1], [0.96, 4.63, 15.1], [3.56, 5.66, 15.1], [5.47, 0.0, 16.3], [5.07, 3.43, 16.3], [2.05, 0.0, 17.32], [2.46, 3.43, 17.32], [4.52, 3.43, 18.53], [0.0, 0.0, 18.53], [3.01, 0.0, 18.53], [1.51, 3.43, 18.53], [3.97, 5.66, 18.53], [0.55, 4.63, 18.53], [3.97, 1.2, 18.53], [0.55, 2.23, 18.53], [2.46, 3.43, 19.73], [2.05, 0.0, 19.73], [5.07, 3.43, 20.75], [5.47, 0.0, 20.75], [1.49, 6.86, 21.93], [3.01, 3.44, 21.95], [6.02, 3.44, 21.96], [4.53, 13.72, 21.97], [0.95, 2.22, 21.97], [3.58, 1.21, 21.98], [0.96, 4.63, 21.95], [3.55, 5.67, 21.95], [5.5, 13.71, 23.18], [5.05, 3.45, 23.16], [2.13, 13.74, 24.22], [2.43, 3.4, 24.16], [4.44, 3.52, 25.41], [0.08, 13.76, 25.39], [3.03, 0.07, 25.5], [1.44, 3.46, 25.34], [3.95, 5.76, 25.32], [0.54, 4.7, 25.3], [4.04, 1.24, 25.49], [0.44, 2.29, 25.39], [2.39, 3.4, 26.55], [2.02, 0.13, 26.63], [5.03, 10.29, 7.03], [5.51, 6.86, 7.03], [1.41, 6.86, 8.27], [3.1, 10.29, 8.27], [0.02, 10.29, 8.15], [4.5, 6.86, 8.15], [1.02, 9.11, 8.14], [3.49, 8.05, 8.14], [1.02, 11.48, 8.14], [3.49, 12.54, 8.14], [5.39, 6.86, 9.44], [5.15, 10.29, 9.44], [2.03, 6.86, 10.46], [2.48, 10.29, 10.46], [4.53, 10.29, 11.65], [6.0, 6.86, 11.66], [3.0, 6.86, 11.66], [1.51, 10.29, 11.66], [3.96, 12.52, 11.66], [0.56, 11.5, 11.66], [3.96, 8.07, 11.66], [0.56, 9.09, 11.66], [2.46, 10.29, 12.87], [2.05, 6.86, 12.87], [5.07, 10.29, 13.89], [5.47, 6.86, 13.89], [1.51, 13.72, 15.1], [3.01, 10.29, 15.1], [0.0, 10.29, 15.1], [4.52, 6.86, 15.1], [0.96, 9.09, 15.1], [3.56, 8.06, 15.1], [0.96, 11.5, 15.1], [3.56, 12.52, 15.1], [5.47, 6.86, 16.3], [5.07, 10.29, 16.3], [2.05, 6.86, 17.32], [2.46, 10.29, 17.32], [4.52, 10.29, 18.53], [0.0, 6.86, 18.53], [3.01, 6.86, 18.53], [1.51, 10.29, 18.53], [3.97, 12.52, 18.53], [0.55, 11.5, 18.53], [3.97, 8.06, 18.53], [0.55, 9.09, 18.53], [2.46, 10.29, 19.73], [2.05, 6.86, 19.73], [5.07, 10.29, 20.75], [5.47, 6.86, 20.75], [1.53, 0.01, 21.97], [2.99, 10.3, 21.98], [6.01, 10.32, 21.97], [4.52, 6.86, 21.96], [0.94, 9.11, 22.01], [3.57, 8.08, 21.96], [0.96, 11.52, 21.95], [3.57, 12.52, 21.97], [5.49, 6.83, 23.15], [5.05, 10.37, 23.18], [2.03, 6.92, 24.12], [2.39, 10.43, 24.25], [4.46, 10.36, 25.39], [0.05, 6.94, 25.4], [3.06, 7.02, 25.24], [1.5, 10.32, 25.53], [4.02, 12.59, 25.57], [0.53, 11.53, 25.66], [4.07, 8.17, 25.06], [0.47, 9.17, 25.44], [2.51, 10.12, 26.66], [2.19, 7.23, 26.48], [1.09, 12.59, 41.03], [5.61, 1.13, 40.31], [5.61, 10.33, 40.32], [1.09, 9.13, 39.71], [1.09, 2.32, 39.71], [5.61, 3.42, 38.81], [5.61, 8.03, 38.81], [5.61, 12.59, 38.67], [4.1, 1.13, 37.91], [4.1, 10.33, 37.91], [4.1, 5.73, 37.94], [5.61, 9.14, 37.08], [5.61, 2.32, 37.08], [1.09, 3.47, 36.22], [1.09, 7.99, 36.22], [1.09, 12.59, 36.19], [5.61, 1.15, 35.38], [5.6, 10.32, 35.38], [5.61, 5.73, 35.38], [1.09, 9.16, 34.52], [1.09, 2.3, 34.52], [5.61, 3.47, 33.65], [5.61, 8.0, 33.64], [5.61, 12.59, 33.63], [4.1, 1.12, 32.82], [4.1, 10.34, 32.81], [4.07, 5.74, 32.9], [5.61, 9.18, 31.94], [5.61, 2.28, 31.96], [1.1, 3.5, 31.1], [1.1, 7.96, 31.06], [1.09, 12.59, 31.1], [5.62, 1.16, 30.27], [5.61, 10.3, 30.24], [5.54, 5.73, 30.58], [4.08, 9.25, 29.3], [4.1, 2.22, 29.35], [5.61, 3.43, 28.77], [5.58, 8.0, 28.78], [4.31, 5.72, 28.12], [4.1, 12.59, 41.03], [2.6, 1.13, 40.31], [2.6, 10.33, 40.32], [4.1, 9.13, 39.71], [4.1, 2.32, 39.71], [2.6, 3.42, 38.81], [2.6, 8.03, 38.81], [2.6, 12.59, 38.67], [1.09, 1.13, 37.91], [1.09, 10.33, 37.91], [1.09, 5.73, 37.94], [2.6, 9.14, 37.08], [2.6, 2.32, 37.08], [4.1, 3.47, 36.22], [4.1, 7.99, 36.22], [4.1, 12.59, 36.19], [2.6, 1.15, 35.38], [2.59, 10.32, 35.38], [2.59, 5.73, 35.38], [4.1, 9.16, 34.52], [4.1, 2.3, 34.52], [2.59, 3.46, 33.65], [2.59, 8.01, 33.65], [2.59, 12.59, 33.64], [1.09, 1.12, 32.82], [1.09, 10.33, 32.81], [1.12, 5.73, 32.87], [2.59, 9.2, 31.94], [2.59, 2.27, 31.95], [4.1, 3.46, 31.14], [4.09, 8.02, 31.11], [4.1, 12.59, 31.09], [2.59, 1.17, 30.22], [2.58, 10.28, 30.21], [2.7, 5.74, 30.4], [1.09, 9.23, 29.3], [1.11, 2.22, 29.33], [2.65, 3.44, 28.57], [2.61, 8.09, 28.44], [1.0, 5.72, 28.41]], "largest_force_eV_per_A": 0.097}, "run_times": ["structure search with the learned potential PET-MAD and D3 (224 atoms): 509 s on 16 vCPUs (Intel Xeon).", "r²SCAN+rVV10 potentials and edges of a bulk crystal in our DFT code (12 atoms): 15 s on 16 vCPUs (Intel Xeon).", "HSE06 band edges of a bulk crystal in our DFT code (12 atoms): 9 s on 16 vCPUs (AMD EPYC).", "r²SCAN+rVV10 relaxation of a slab in our DFT code, 3 runs (80 to 224 atoms): 133 to 1,847 s each on 16 vCPUs (Intel Xeon).", "r²SCAN+rVV10 single point of a slab in our DFT code, 3 runs (80 to 224 atoms): 64 to 475 s each on 16 vCPUs (Intel Xeon)."]}